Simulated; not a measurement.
{"material": "P6₃/mmc CaIn₂P₂(0001) on P-3m1 SrMg₂As₂(0001)", "family": "junctions of semiconductors and insulators", "design": {"substrate": "SrMg2As2", "film": "CaIn2P2", "fit": 1}, "method": "One abrupt interface between two stoichiometric slabs in vacuum, at 0 K, with the film strained to the substrate. Indices are on the axes of each space group's standard setting. Each crystal was relaxed beforehand in r²SCAN+rVV10 in VASP. The learned potential PET-MAD ranked its faces and endings, and with D3 chose the arrangement, and but for magnetic metals and some other magnets set the film's thinning and inner displacements and each slab's far face, which DFT holds as they are. r²SCAN+rVV10 in our DFT code (PAW, 480 eV, dipole correction) relaxed up to 6 Å on each side of the interface, and the same atoms of each slab alone, for up to three pairs of endings. The values are those of the pair with the highest work of separation less the cost of its two cuts, which is the potential's less what the bare slabs gain in DFT. Band edges are those of the unstrained bulk crystals in HSE06, plus any spin–orbit shift from r²SCAN in VASP, lined up by the atoms' potentials in each slab's middle, and followed to the interface along any field there.", "check_against_measurements": {"summary": "The valence offsets were compared with published measurements on 103 pairs, whatever face was measured, and the conduction offsets on 40, many of them derived from measured gaps. They were 0.91 and 0.93 eV off (root mean square). Half of the valence offsets were within 0.38 eV, but 19 missed by over 1 eV, and the worst by 3.9 eV. Sorted afterwards, those with a face that is said to be made neutral by a partly filled plane, or with a warning of a field, did no better than predicting no change, and those with a gap of over 6 eV were about 1.2 eV off. The work and the dipole are unchecked. About a fifth of the library was added after this comparison: most of its magnets, ordered alloys and semimetals, every crystal of over 24 atoms, and those with Pr, Nd or a noble gas.", "properties": {"valence offset": {"bar": "missed, with a mean error in a change of 0.92 eV, against a bar of 0.35 and 1.76 for predicting no change", "least_change_taken_as_resolved": "0.95 eV"}, "conduction offset": {"bar": "missed, with a mean error in a change of 0.70 eV, against a bar of 0.35 and 1.42 for predicting no change", "least_change_taken_as_resolved": "0.95 eV"}}}, "warnings": ["Nothing tests how far the two crystals would react in time, or whether this interface could be grown. Other faces, endings or oxygen contents can give very different values."], "caution": "Some of these results are doubtful; see the notes after them.", "substrate": {"formula": "SrMg2As2", "space_group": "P-3m1", "lattice_lengths_A": [4.402, 4.402, 7.389], "face": "(0001)", "cells_in_the_ending": 1, "outer_planes_before_relaxing": "Mg, As at 0.8 Å, Sr at 2.7 Å", "on_the_relaxed_bare_face": "each element's outermost atom lies at a depth of 0.0 Å for Mg, 0.6 Å for As and 2.6 Å for Sr", "hse06_gap_eV": 1.86, "r2scan_rvv10_gap_without_spin_orbit_coupling_eV": 1.7, "spin_orbit_coupling_included": true, "bare_ionisation_energy_eV": 4.18, "bare_electron_affinity_eV": 2.33}, "film": {"formula": "CaIn2P2", "space_group": "P6_3/mmc", "lattice_lengths_A": [4.036, 4.036, 17.422], "face": "(0001)", "cells_in_the_ending": 1, "outer_planes_before_relaxing": "In, P at 1.2 Å, Ca at 3.0 Å", "on_the_relaxed_bare_face": "each element's outermost atom lies at a depth of 0.0 Å for In, 1.7 Å for P and 3.7 Å for Ca", "note": "The lattice lengths are the unstrained crystal's, and the bare levels the strained film's.", "hse06_gap_eV": 1.14, "r2scan_rvv10_gap_without_spin_orbit_coupling_eV": 0.86, "spin_orbit_coupling_included": true, "bare_ionisation_energy_eV": 4.38, "bare_electron_affinity_eV": 3.24}, "fit": "9 cells of CaIn₂P₂(0001) on 7 of SrMg₂As₂(0001), with [1-210] along [5-4-10], in 117.5 Å² and 240 atoms; the film is strained by −3.8% and −3.8% in the plane and +2.5% along its normal", "values": {"valence_offset_eV": 0.99, "conduction_offset_eV": 0.28, "work_of_separation_J_per_m2": 1.1, "shortest_distance_across_A": 2.76, "interface_dipole_eV": 1.19, "alignment": "staggered (type II), with the lower conduction edge in SrMg₂As₂ and the higher valence edge in CaIn₂P₂"}, "standard_errors": {}, "definitions": {"valence_offset_eV": "The film's valence edge less the substrate's.", "conduction_offset_eV": "The film's conduction edge less the substrate's.", "work_of_separation_J_per_m2": "The energy to part the interface into two relaxed slabs, with the film still strained.", "shortest_distance_across_A": "The shortest distance between an atom of the substrate and one of the film.", "interface_dipole_eV": "How far joining raises the film's levels against the substrate's, from where a common vacuum level puts them."}, "search": ["the learned potential PET-MAD, with D3's dispersion, relaxed 32 placings, and has a work of separation of 1.13 J/m² for this one", "SrMg₂As₂ ends, before relaxing and in one cell of its face, in Mg, As at 0.8 Å, Sr at 2.7 Å", "CaIn₂P₂ ends, before relaxing and in one cell of its face, in In, P at 1.2 Å, Ca at 3.0 Å"], "other_endings": [], "bonding": "shortest distance across 2.76 Å (In–Mg, the film's atom first); contacts within 1.17 times their covalent radii and 0.7 Å of both atoms' shortest: In–Mg 7.7 per nm² at 2.76–3.23 Å, In–As 2.6 per nm² at 2.79 Å", "structure": {"cell_A": [[-2.201, 11.437, 0.0], [-8.804, -7.624, 0.0], [0.0, 0.0, 60.48]], "symbols": "Mg As Sr As Mg Mg As Sr As Mg Mg As Sr As Mg Mg As Sr As Mg Mg As Sr As Mg Mg As Sr As Mg Mg As Sr As Mg Mg As Sr As Mg Mg As Sr As Mg Mg As Sr As Mg Mg As Sr As Mg Mg As Sr As Mg Mg As Sr As Mg Mg As Sr As Mg Mg As Sr As Mg Mg As Sr As Mg Mg As Sr As Mg Mg As Sr As Mg Mg As Sr As Mg Mg As Sr As Mg Mg As Sr As Mg In P Ca P In In P Ca P In In P Ca P In In P Ca P In In P Ca P In In P Ca P In In P Ca P In In P Ca P In In P Ca P In In P Ca P In In P Ca P In In P Ca P In In P Ca P In In P Ca P In In P Ca P In In P Ca P In In P Ca P In In P Ca P In In P Ca P In In P Ca P In In P Ca P In In P Ca P In In P Ca P In In P Ca P In In P Ca P In In P Ca P In In P Ca P In", "substrate_atoms": 105, "positions_from_the_learned_potential_A": [[-4.41, -2.54, 6.87], [-6.61, -1.27, 7.46], [-6.6, -3.81, 9.47], [-4.4, -2.54, 11.39], [-6.6, -1.27, 12.19], [-4.4, -2.54, 14.09], [-6.6, -1.27, 14.9], [-6.6, -3.81, 16.84], [-4.4, -2.54, 18.77], [-6.6, -1.27, 19.58], [-4.4, -2.54, 21.48], [-6.64, -1.27, 22.26], [-6.62, -3.81, 24.16], [-4.43, -2.52, 25.9], [-6.48, -1.21, 26.92], [-6.61, 1.27, 6.87], [-8.81, 2.54, 7.46], [-8.8, 0.0, 9.47], [-6.6, 1.27, 11.39], [-8.8, 2.54, 12.19], [-6.6, 1.27, 14.09], [-8.8, 2.54, 14.9], [-8.8, 0.0, 16.84], [-6.6, 1.27, 18.77], [-8.8, 2.54, 19.58], [-6.6, 1.27, 21.48], [-8.81, 2.52, 22.27], [-8.8, 0.05, 24.29], [-6.57, 1.27, 25.9], [-8.48, 2.75, 26.93], [-2.21, 1.27, 6.87], [-4.4, 2.54, 7.46], [-4.4, 0.0, 9.47], [-2.2, 1.27, 11.39], [-4.4, 2.54, 12.19], [-2.2, 1.27, 14.09], [-4.4, 2.54, 14.9], [-4.4, 0.0, 16.84], [-2.2, 1.27, 18.77], [-4.4, 2.54, 19.58], [-2.2, 1.27, 21.48], [-4.39, 2.57, 22.26], [-4.41, -0.0, 24.12], [-2.22, 1.23, 25.9], [-4.42, 2.39, 26.92], [-4.41, 5.09, 6.87], [-6.61, 6.36, 7.46], [-6.6, 3.82, 9.47], [-4.4, 5.08, 11.39], [-6.6, 6.35, 12.19], [-4.4, 5.08, 14.09], [-6.6, 6.35, 14.9], [-6.6, 3.81, 16.84], [-4.4, 5.08, 18.77], [-6.6, 6.35, 19.58], [-4.4, 5.08, 21.48], [-6.58, 6.36, 22.27], [-6.59, 3.82, 24.16], [-4.55, 5.19, 26.73], [-6.96, 6.53, 26.94], [-8.81, 5.09, 6.87], [-8.81, -5.08, 7.46], [-8.8, -7.62, 9.47], [-8.8, 5.08, 11.39], [-8.8, -5.08, 12.19], [-8.8, 5.08, 14.09], [-8.8, -5.08, 14.9], [0.0, 0.0, 16.84], [-8.8, 5.08, 18.77], [-8.8, -5.08, 19.58], [-8.8, 5.08, 21.48], [-8.82, -5.07, 22.27], [-2.21, 11.42, 24.16], [-8.81, 5.08, 25.79], [-8.78, -5.48, 26.94], [-8.81, -2.54, 6.87], [-2.2, 6.36, 7.46], [-2.2, 3.82, 9.47], [-8.8, -2.54, 11.39], [-2.2, 6.35, 12.19], [-8.8, -2.54, 14.09], [-2.2, 6.35, 14.9], [-2.2, 3.81, 16.84], [-8.8, -2.54, 18.77], [-2.2, 6.35, 19.58], [-8.8, -2.54, 21.48], [-2.2, 6.35, 22.38], [-2.16, 3.77, 24.29], [-8.84, -2.73, 26.73], [-2.21, 6.35, 27.25], [-2.21, 8.9, 6.87], [-2.2, -1.27, 7.46], [-4.4, 7.63, 9.47], [-2.2, 8.9, 11.39], [-2.2, -1.27, 12.19], [-2.2, 8.9, 14.09], [-2.2, -1.27, 14.9], [-4.4, 7.62, 16.84], [-2.2, 8.9, 18.77], [-2.2, -1.27, 19.58], [-2.2, 8.9, 21.48], [-2.19, -1.3, 22.26], [-4.46, 7.6, 24.29], [-2.04, 8.95, 26.73], [-2.32, -1.19, 26.92], [-2.22, 6.35, 53.61], [-4.42, 5.93, 52.3], [-2.95, 4.23, 50.54], [-2.22, 6.35, 48.66], [-4.42, 5.92, 47.42], [-4.41, 5.92, 44.64], [-2.21, 6.34, 43.4], [-2.94, 4.23, 41.56], [-4.41, 5.92, 39.73], [-2.21, 6.34, 38.49], [-2.22, 6.35, 35.71], [-4.42, 5.92, 34.47], [-2.99, 4.25, 32.56], [-2.21, 6.35, 30.24], [-4.58, 5.75, 29.42], [-5.89, 7.62, 53.61], [-5.89, -4.24, 52.3], [-6.62, 5.5, 50.54], [-5.89, 7.62, 48.66], [-5.89, -4.24, 47.42], [-5.88, -4.25, 44.64], [-5.88, 7.61, 43.4], [-6.61, 5.5, 41.56], [-5.88, -4.25, 39.73], [-5.88, 7.61, 38.49], [-5.89, 7.62, 35.71], [-5.89, -4.24, 34.47], [-6.63, 5.52, 32.62], [-5.79, 7.58, 30.77], [-5.87, -4.32, 29.52], [-7.36, -2.55, 53.61], [-9.56, -2.97, 52.3], [-8.09, -4.66, 50.54], [-7.36, -2.55, 48.66], [-9.56, -2.97, 47.42], [-9.54, -2.97, 44.64], [-7.34, -2.55, 43.4], [-8.08, -4.67, 41.56], [-9.54, -2.98, 39.73], [-7.34, -2.55, 38.49], [-7.35, -2.55, 35.71], [-9.56, -2.97, 34.47], [-8.1, -4.68, 32.62], [-7.3, -2.59, 30.87], [-9.31, -3.03, 29.41], [-2.95, 10.16, 53.61], [-2.95, -1.7, 52.3], [-3.69, 8.04, 50.54], [-2.95, 10.16, 48.66], [-2.95, -1.7, 47.42], [-2.94, -1.7, 44.64], [-2.94, 10.16, 43.4], [-3.68, 8.04, 41.56], [-2.94, -1.7, 39.73], [-2.94, 10.16, 38.49], [-2.95, 10.16, 35.71], [-2.95, -1.7, 34.47], [-3.66, 8.07, 32.56], [-2.95, 10.23, 30.87], [-3.0, -1.61, 29.56], [-4.42, -0.01, 53.61], [-6.62, -0.43, 52.3], [-5.16, -2.12, 50.54], [-4.42, -0.01, 48.66], [-6.62, -0.43, 47.42], [-6.61, -0.43, 44.64], [-4.41, -0.01, 43.4], [-5.14, -2.13, 41.56], [-6.61, -0.43, 39.73], [-4.41, -0.01, 38.49], [-4.42, -0.01, 35.71], [-6.62, -0.43, 34.47], [-5.12, -2.18, 32.59], [-4.42, -0.01, 31.05], [-6.52, -0.43, 29.56], [-8.09, 1.26, 53.61], [-10.29, 0.84, 52.3], [-8.82, -0.85, 50.54], [-8.09, 1.26, 48.66], [-10.29, 0.84, 47.42], [-10.28, 0.84, 44.64], [-8.08, 1.26, 43.4], [-8.81, -0.86, 41.56], [-10.28, 0.84, 39.73], [-8.08, 1.26, 38.49], [-8.09, 1.26, 35.71], [-10.29, 0.84, 34.47], [-8.82, -0.89, 32.56], [-8.17, 1.2, 30.78], [-10.35, 1.08, 29.41], [-1.49, 2.53, 53.61], [-3.69, 2.11, 52.3], [-2.22, 0.42, 50.54], [-1.49, 2.54, 48.66], [-3.69, 2.11, 47.42], [-3.68, 2.11, 44.64], [-1.47, 2.53, 43.4], [-2.21, 0.41, 41.56], [-3.67, 2.11, 39.73], [-1.47, 2.53, 38.49], [-1.49, 2.53, 35.71], [-3.69, 2.11, 34.47], [-2.19, 0.47, 32.59], [-1.5, 2.64, 30.77], [-3.74, 2.03, 29.57], [-5.15, 3.8, 53.61], [-7.36, 3.38, 52.3], [-5.89, 1.69, 50.54], [-5.15, 3.81, 48.66], [-7.36, 3.38, 47.42], [-7.34, 3.38, 44.64], [-5.14, 3.8, 43.4], [-5.88, 1.68, 41.56], [-7.34, 3.38, 39.73], [-5.14, 3.8, 38.49], [-5.15, 3.8, 35.71], [-7.36, 3.38, 34.47], [-5.95, 1.69, 32.59], [-5.22, 3.78, 30.87], [-7.44, 3.42, 29.52], [-8.82, 5.08, 53.61], [-8.82, -6.78, 52.3], [-9.56, 2.96, 50.54], [-8.82, 5.08, 48.66], [-8.82, -6.78, 47.42], [-8.81, -6.79, 44.64], [-8.81, 5.07, 43.4], [-9.55, 2.96, 41.56], [-8.81, -6.79, 39.73], [-8.81, 5.07, 38.49], [-8.82, 5.08, 35.71], [-8.82, -6.78, 34.47], [-9.54, 2.96, 32.61], [-8.82, 5.08, 31.0], [-8.76, -6.73, 29.52]], "relaxed_positions_A": [[-4.41, -2.54, 6.87], [-6.61, -1.27, 7.46], [-6.6, -3.81, 9.47], [-4.4, -2.54, 11.39], [-6.6, -1.27, 12.19], [-4.4, -2.54, 14.09], [-6.6, -1.27, 14.9], [-6.6, -3.81, 16.84], [-4.4, -2.54, 18.77], [-6.6, -1.27, 19.58], [-4.4, -2.54, 21.48], [-6.63, -1.27, 22.28], [-6.62, -3.8, 24.17], [-4.42, -2.52, 25.98], [-6.52, -1.25, 26.91], [-6.61, 1.27, 6.87], [-8.81, 2.54, 7.46], [-8.8, 0.0, 9.47], [-6.6, 1.27, 11.39], [-8.8, 2.54, 12.19], [-6.6, 1.27, 14.09], [-8.8, 2.54, 14.9], [-8.8, 0.0, 16.84], [-6.6, 1.27, 18.77], [-8.8, 2.54, 19.58], [-6.6, 1.27, 21.48], [-8.81, 2.52, 22.28], [-8.81, 0.04, 24.31], [-6.58, 1.27, 26.0], [-8.54, 2.75, 26.94], [-2.21, 1.27, 6.87], [-4.4, 2.54, 7.46], [-4.4, 0.0, 9.47], [-2.2, 1.27, 11.39], [-4.4, 2.54, 12.19], [-2.2, 1.27, 14.09], [-4.4, 2.54, 14.9], [-4.4, 0.0, 16.84], [-2.2, 1.27, 18.77], [-4.4, 2.54, 19.58], [-2.2, 1.27, 21.48], [-4.39, 2.56, 22.28], [-4.4, -0.0, 24.16], [-2.22, 1.24, 26.0], [-4.42, 2.45, 26.91], [-4.41, 5.09, 6.87], [-6.61, 6.36, 7.46], [-6.6, 3.82, 9.47], [-4.4, 5.08, 11.39], [-6.6, 6.35, 12.19], [-4.4, 5.08, 14.09], [-6.6, 6.35, 14.9], [-6.6, 3.81, 16.84], [-4.4, 5.08, 18.77], [-6.6, 6.35, 19.58], [-4.4, 5.08, 21.48], [-6.59, 6.36, 22.28], [-6.59, 3.82, 24.17], [-4.52, 5.2, 26.61], [-6.93, 6.48, 26.94], [-8.81, 5.09, 6.87], [-8.81, -5.08, 7.46], [-8.8, -7.62, 9.47], [-8.8, 5.08, 11.39], [-8.8, -5.08, 12.19], [-8.8, 5.08, 14.09], [-8.8, -5.08, 14.9], [0.0, 0.0, 16.84], [-8.8, 5.08, 18.77], [-8.8, -5.08, 19.58], [-8.8, 5.08, 21.48], [-8.82, -5.07, 22.28], [-2.21, 11.41, 24.17], [-8.81, 5.08, 25.8], [-8.75, -5.42, 26.94], [-8.81, -2.54, 6.87], [-2.2, 6.36, 7.46], [-2.2, 3.82, 9.47], [-8.8, -2.54, 11.39], [-2.2, 6.35, 12.19], [-8.8, -2.54, 14.09], [-2.2, 6.35, 14.9], [-2.2, 3.81, 16.84], [-8.8, -2.54, 18.77], [-2.2, 6.35, 19.58], [-8.8, -2.54, 21.48], [-2.2, 6.35, 22.36], [-2.17, 3.79, 24.31], [-8.85, -2.7, 26.61], [-2.21, 6.35, 27.24], [-2.21, 8.9, 6.87], [-2.2, -1.27, 7.46], [-4.4, 7.63, 9.47], [-2.2, 8.9, 11.39], [-2.2, -1.27, 12.19], [-2.2, 8.9, 14.09], [-2.2, -1.27, 14.9], [-4.4, 7.62, 16.84], [-2.2, 8.9, 18.77], [-2.2, -1.27, 19.58], [-2.2, 8.9, 21.48], [-2.19, -1.3, 22.28], [-4.44, 7.6, 24.31], [-2.05, 8.93, 26.61], [-2.28, -1.22, 26.91], [-2.21, 6.35, 53.51], [-4.41, 5.93, 52.2], [-2.95, 4.23, 50.44], [-2.21, 6.35, 48.56], [-4.42, 5.93, 47.32], [-4.4, 5.92, 44.54], [-2.2, 6.35, 43.3], [-2.94, 4.23, 41.47], [-4.4, 5.92, 39.63], [-2.2, 6.34, 38.39], [-2.21, 6.35, 35.61], [-4.42, 5.93, 34.37], [-2.98, 4.25, 32.52], [-2.21, 6.35, 30.15], [-4.58, 5.75, 29.34], [-5.88, 7.62, 53.51], [-5.88, -4.24, 52.2], [-6.62, 5.5, 50.44], [-5.88, 7.62, 48.56], [-5.88, -4.24, 47.32], [-5.87, -4.24, 44.54], [-5.87, 7.62, 43.3], [-6.61, 5.5, 41.47], [-5.87, -4.24, 39.63], [-5.87, 7.62, 38.39], [-5.88, 7.62, 35.61], [-5.88, -4.24, 34.37], [-6.62, 5.51, 32.58], [-5.8, 7.56, 30.72], [-5.87, -4.32, 29.48], [-7.35, -2.55, 53.51], [-9.55, -2.97, 52.2], [-8.08, -4.66, 50.44], [-7.35, -2.55, 48.56], [-9.55, -2.97, 47.32], [-9.54, -2.97, 44.54], [-7.34, -2.55, 43.3], [-8.07, -4.67, 41.47], [-9.54, -2.97, 39.63], [-7.34, -2.55, 38.39], [-7.35, -2.55, 35.61], [-9.55, -2.97, 34.37], [-8.09, -4.67, 32.58], [-7.3, -2.59, 30.8], [-9.31, -3.02, 29.34], [-2.95, 10.16, 53.51], [-2.95, -1.7, 52.2], [-3.68, 8.04, 50.44], [-2.95, 10.16, 48.56], [-2.95, -1.7, 47.32], [-2.94, -1.7, 44.54], [-2.94, 10.16, 43.3], [-3.67, 8.04, 41.47], [-2.94, -1.7, 39.63], [-2.94, 10.16, 38.39], [-2.95, 10.16, 35.61], [-2.95, -1.7, 34.37], [-3.65, 8.07, 32.52], [-2.94, 10.23, 30.79], [-2.97, -1.7, 29.54], [-4.42, -0.01, 53.51], [-6.62, -0.43, 52.2], [-5.15, -2.12, 50.44], [-4.42, -0.0, 48.56], [-6.62, -0.43, 47.32], [-6.6, -0.43, 44.54], [-4.4, -0.01, 43.3], [-5.14, -2.13, 41.47], [-6.6, -0.43, 39.63], [-4.4, -0.01, 38.39], [-4.41, -0.01, 35.61], [-6.62, -0.43, 34.37], [-5.12, -2.16, 32.53], [-4.42, -0.01, 30.82], [-6.6, -0.41, 29.54], [-8.08, 1.27, 53.51], [-10.28, 0.84, 52.2], [-8.82, -0.85, 50.44], [-8.08, 1.27, 48.56], [-10.28, 0.84, 47.32], [-10.27, 0.84, 44.54], [-8.07, 1.26, 43.3], [-8.81, -0.86, 41.47], [-10.27, 0.84, 39.63], [-8.07, 1.26, 38.39], [-8.08, 1.27, 35.61], [-10.28, 0.84, 34.37], [-8.81, -0.88, 32.52], [-8.18, 1.22, 30.71], [-10.35, 1.08, 29.34], [-1.48, 2.54, 53.51], [-3.68, 2.12, 52.2], [-2.22, 0.42, 50.44], [-1.48, 2.54, 48.56], [-3.68, 2.11, 47.32], [-3.67, 2.11, 44.54], [-1.47, 2.53, 43.3], [-2.2, 0.42, 41.47], [-3.67, 2.11, 39.63], [-1.47, 2.53, 38.39], [-1.48, 2.54, 35.61], [-3.68, 2.11, 34.37], [-2.2, 0.47, 32.53], [-1.47, 2.64, 30.71], [-3.67, 2.09, 29.54], [-5.15, 3.81, 53.51], [-7.35, 3.39, 52.2], [-5.88, 1.69, 50.44], [-5.15, 3.81, 48.56], [-7.35, 3.38, 47.32], [-7.34, 3.38, 44.54], [-5.14, 3.8, 43.3], [-5.87, 1.69, 41.47], [-7.34, 3.38, 39.63], [-5.14, 3.8, 38.39], [-5.15, 3.81, 35.61], [-7.35, 3.38, 34.37], [-5.93, 1.68, 32.53], [-5.21, 3.78, 30.79], [-7.43, 3.42, 29.48], [-8.82, 5.08, 53.51], [-8.82, -6.78, 52.2], [-9.55, 2.96, 50.44], [-8.82, 5.08, 48.56], [-8.82, -6.78, 47.32], [-8.81, -6.78, 44.54], [-8.8, 5.08, 43.3], [-9.54, 2.96, 41.47], [-8.8, -6.79, 39.63], [-8.81, 5.07, 38.39], [-8.82, 5.08, 35.61], [-8.82, -6.78, 34.37], [-9.54, 2.96, 32.58], [-8.81, 5.08, 30.9], [-8.75, -6.73, 29.48]], "largest_force_eV_per_A": 0.019}, "notes_on_the_results": {"warnings": ["Alone, the slab of CaIn₂P₂ carries a field, by which its bare levels were moved 0.16 eV.", "Alone, the slab of CaIn₂P₂ has states deep in its gap, as a face that isn't fully reconstructed does. Its bare levels, the dipole and the work may therefore be far from a real surface's, and so may the line-up where the crystals hardly bond.", "The joined cell has next to no gap in r²SCAN, so the offsets depend on how the states there are filled."]}, "run_times": ["structure search with the learned potential PET-MAD and D3 (240 atoms): 468 s on 16 vCPUs (AMD EPYC).", "r²SCAN+rVV10 potentials and edges of a bulk crystal in our DFT code, 2 runs (5 to 10 atoms): 5 to 14 s each on 16 vCPUs (AMD EPYC, Intel Xeon).", "HSE06 band edges of a bulk crystal in our DFT code, 2 runs (5 to 10 atoms): 12 to 13 s each on 16 vCPUs (AMD EPYC, Intel Xeon).", "r²SCAN+rVV10 relaxation of a slab in our DFT code, 3 runs (105 to 240 atoms): 150 to 1,541 s each on 16 vCPUs (Intel Xeon).", "r²SCAN+rVV10 single point of a slab in our DFT code, 3 runs (105 to 240 atoms): 54 to 321 s each on 16 vCPUs (AMD EPYC, Intel Xeon)."]}